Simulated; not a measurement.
{"material": "Im-3m Li(110) on Cmce KO(111)", "family": "metals on semiconductors and insulators", "design": {"substrate": "KO", "film": "Li", "fit": 1}, "method": "One abrupt interface between two stoichiometric slabs in vacuum, at 0 K, with the film strained to the substrate. Indices are on the axes of each space group's standard setting. Each crystal was relaxed beforehand in r²SCAN+rVV10 in VASP. The learned potential PET-MAD ranked its faces and endings, and with D3 chose the arrangement, and but for magnetic metals and some other magnets set the film's thinning and inner displacements and each slab's far face, which DFT holds as they are. r²SCAN+rVV10 in our DFT code (PAW, 480 eV, dipole correction) relaxed up to 6 Å on each side of the interface, and the same atoms of each slab alone, for up to three pairs of endings. The values are those of the pair with the highest work of separation less the cost of its two cuts, which is the potential's less what the bare slabs gain in DFT. Band edges are those of the unstrained bulk crystals in HSE06, plus any spin–orbit shift from r²SCAN in VASP, lined up by the atoms' potentials in each slab's middle, and followed to the interface along any field there.", "check_against_measurements": {"summary": "The barriers were compared with published measurements on 249 pairs, whatever face was measured and with a pair's two barriers related by its measured gap, and were 0.45 eV off for electrons and 0.53 for holes (root mean square), with the largest misses on wide gaps. Their differences between two substrates under one metal beat predicting none, though for electrons only narrowly without the gaps of over 5 eV, but those between two metals on one substrate didn't: they were 0.44 eV off against 0.38, though 70% of those measured at 0.2 eV or more had the right sign. The works were compared with those of 62 pairs, mostly from liquid drops on ceramics or glass and then raised by 28% (the median by which the solid metals' calculated surface energies exceed their liquids' measured surface tensions), and were 0.76 J/m² too high on average, most of all on nitrides, SiC and diamond, and their differences were worse than predicting none (1.04 against 0.54 J/m²). The dipole is unchecked. Where two metals' barriers were calculated to differ by 0.65 eV or more, the measured difference was typically a third of that, so a ranking of metals is the calculation's, and may not hold in real contacts. The 25 electron barriers that were calculated at 0.6 eV or less, with 1.5 eV or more for holes, were 0.5 eV too low on average. About a fifth of the library was added after this comparison: most of its magnets, ordered alloys and semimetals, every crystal of over 24 atoms, and those with Pr, Nd or a noble gas. Eleven electron barriers with those metals, seven of them Cr's, were then 0.77 eV off, or 0.43 without Cr on BN, which was 2.2 eV too low. Three more were stopped unfinished.", "properties": {"electron barrier": {"bar": "missed, with an error in a change of substrate of 0.63 eV, against a bar of 0.40 and 1.31 for predicting no change", "least_change_taken_as_resolved": "0.65 eV"}, "hole barrier": {"bar": "missed, with an error in a change of substrate of 0.80 eV, against a bar of 0.40 and 1.71 for predicting no change", "least_change_taken_as_resolved": "0.8 eV"}}, "failed": {"a barrier's change between two metals on one substrate": "an error of 0.44 eV, against a bar of 0.40 and 0.38 for predicting no change", "work of separation": "an error in a change of 1.04 J/m², against a bar of 0.45 and 0.54 for predicting no change"}}, "known_limit": "Against measurements of liquid metals on crystals with a gap, this method's works of separation did worse than predicting no change. They are those of ideal, clean faces, and can be many times the measured ones, above all on diamond, SiC and nitrides.", "warnings": ["Nothing tests how far the two crystals would react in time, or whether this interface could be grown. Other faces, endings or oxygen contents can give very different values."], "substrate": {"formula": "KO", "space_group": "Cmce", "lattice_lengths_A": [6.664, 6.911, 6.423], "face": "(111)", "cells_in_the_ending": 1, "outer_planes_before_relaxing": "K, KO at 0.7 Å, O₂ at 1.3 Å, KO at 1.9 Å", "on_the_relaxed_bare_face": "each element's outermost atom lies at a depth of 0.0 Å for K and 0.6 Å for O", "hse06_gap_eV": 4.24, "r2scan_rvv10_gap_without_spin_orbit_coupling_eV": 2.93, "spin_orbit_coupling_included": false, "bare_ionisation_energy_eV": 3.02, "bare_electron_affinity_eV": -1.21}, "film": {"formula": "Li", "space_group": "Im-3m", "lattice_lengths_A": [3.474, 3.474, 3.474], "face": "(110)", "cells_in_the_ending": 1, "outer_planes_before_relaxing": "Li, Li at 2.5 Å", "note": "The lattice lengths are the unstrained crystal's, and the bare levels the strained film's.", "bare_work_function_eV": 3.21}, "fit": "13 cells of Li(110) on 3 of KO(111), with [1-1-5] along [10-1], in 115.5 Å² and 185 atoms; the film is strained by +3.5% and +0.5% in the plane and −1.5% along its normal", "values": {"electron_barrier_eV": 3.21, "hole_barrier_eV": 1.03, "work_of_separation_J_per_m2": 0.16, "shortest_distance_across_A": 3.61, "interface_dipole_eV": 1.21}, "standard_errors": {}, "definitions": {"electron_barrier_eV": "The substrate's conduction edge less the Fermi level.", "hole_barrier_eV": "The Fermi level less the substrate's valence edge.", "work_of_separation_J_per_m2": "The energy to part the interface into two relaxed slabs, with the film still strained.", "shortest_distance_across_A": "The shortest distance between an atom of the substrate and one of the film.", "interface_dipole_eV": "How far joining raises the film's levels against the substrate's, from where a common vacuum level puts them."}, "search": ["the learned potential PET-MAD, with D3's dispersion, relaxed 32 placings, and has a work of separation of 0.22 J/m² for this one", "KO ends, before relaxing and in one cell of its face, in K, KO at 0.7 Å, O₂ at 1.3 Å, KO at 1.9 Å"], "other_endings": [], "bonding": "shortest distance across 3.61 Å (Li–K, the film's atom first); contacts within 1.17 times their covalent radii and 0.7 Å of both atoms' shortest: Li–K 4.3 per nm² at 3.61–3.86 Å", "structure": {"cell_A": [[4.625, 8.017, 0.0], [-9.775, 8.017, 0.0], [0.0, 0.0, 44.8]], "symbols": "K K O O O O K K K K O O O O K K K K O O O O K K K K O O O O K K K K O O O O K K K K O O O O K K K K O O O O K K K K O O O O K K K K O O O O K K K K O O O O K K K K O O O O K K K K O O O O K K K K O O O O K K K K O O O O K K K K O O O O K K Li Li Li Li Li Li Li Li Li Li Li Li Li Li Li Li Li Li Li Li Li Li Li Li Li Li Li Li Li Li Li Li Li Li Li Li Li Li Li Li Li Li Li Li Li Li Li Li Li Li Li Li Li Li Li Li Li Li Li Li Li Li Li Li Li", "substrate_atoms": 120, "positions_from_the_learned_potential_A": [[-1.16, 11.92, 7.12], [-7.41, 7.41, 7.64], [-3.56, 12.83, 7.68], [-1.15, 9.55, 8.27], [-0.27, 8.33, 8.41], [-2.7, 13.05, 8.91], [-3.56, 10.45, 8.94], [-4.9, 5.98, 9.63], [-1.07, 9.03, 10.85], [-2.63, 12.51, 11.54], [-3.45, 9.95, 11.55], [-5.77, 6.65, 12.07], [-5.06, 13.44, 12.23], [-2.57, 10.15, 12.76], [-8.18, 7.58, 12.76], [-4.96, 11.07, 13.46], [-5.69, 6.15, 14.68], [-2.47, 9.64, 15.38], [-8.08, 7.08, 15.39], [-0.97, 11.79, 15.92], [-4.88, 10.57, 16.07], [-7.2, 7.28, 16.6], [-3.38, 12.73, 16.6], [-4.79, 8.2, 17.3], [-0.89, 11.3, 18.53], [-7.1, 6.77, 19.22], [-3.28, 12.22, 19.23], [-0.79, 8.92, 19.76], [-4.89, 15.73, 19.9], [-2.39, 12.42, 20.43], [-3.22, 9.86, 20.47], [-4.77, 13.36, 21.13], [-0.78, 8.35, 22.38], [-2.32, 11.93, 23.09], [-3.19, 9.29, 23.08], [-5.41, 6.01, 23.56], [-4.71, 12.84, 23.69], [-2.3, 9.54, 24.26], [-7.89, 6.95, 24.5], [-4.69, 10.44, 24.9], [-5.96, 11.92, 7.12], [2.19, 7.41, 7.64], [1.42, 4.81, 7.68], [-5.95, 9.55, 8.27], [-5.07, 8.33, 8.41], [2.27, 5.03, 8.91], [-8.36, 10.45, 8.94], [-5.08, 14.0, 9.63], [-5.87, 9.03, 10.85], [2.34, 4.49, 11.54], [-8.25, 9.95, 11.55], [3.83, 6.65, 12.07], [-0.08, 5.43, 12.23], [-7.37, 10.15, 12.76], [1.42, 7.58, 12.76], [0.01, 3.06, 13.46], [-5.86, 14.17, 14.68], [-7.27, 9.64, 15.38], [1.52, 7.08, 15.39], [-5.77, 11.79, 15.92], [0.09, 2.56, 16.07], [2.4, 7.28, 16.6], [1.6, 4.71, 16.6], [-9.59, 8.2, 17.3], [-5.69, 11.3, 18.53], [2.5, 6.77, 19.22], [1.7, 4.2, 19.23], [-5.59, 8.92, 19.76], [0.09, 7.71, 19.9], [-7.19, 12.42, 20.43], [-8.02, 9.86, 20.46], [0.2, 5.33, 21.13], [-5.59, 8.34, 22.38], [-7.1, 11.93, 23.07], [-7.98, 9.3, 23.07], [-5.58, 14.04, 23.55], [0.27, 4.81, 23.69], [-7.09, 9.54, 24.25], [1.73, 6.93, 24.47], [0.31, 2.45, 24.91], [-0.99, 3.9, 7.12], [-2.61, 7.41, 7.64], [-3.38, 4.81, 7.68], [-0.97, 1.53, 8.27], [-0.09, 0.32, 8.41], [-2.53, 5.03, 8.91], [1.24, 10.45, 8.94], [-0.1, 5.98, 9.63], [-0.89, 1.01, 10.85], [-2.46, 4.49, 11.54], [1.35, 9.95, 11.55], [-0.97, 6.65, 12.07], [-4.88, 5.43, 12.23], [-2.4, 2.13, 12.76], [-3.38, 7.58, 12.76], [-0.16, 11.07, 13.46], [-0.89, 6.15, 14.68], [2.33, 9.64, 15.38], [-3.28, 7.08, 15.39], [-0.79, 3.78, 15.92], [-0.08, 10.57, 16.07], [-2.4, 7.28, 16.6], [-3.2, 4.71, 16.6], [0.01, 8.2, 17.3], [-0.71, 3.28, 18.53], [-2.3, 6.77, 19.22], [-3.1, 4.2, 19.23], [-0.62, 0.91, 19.76], [-4.72, 7.71, 19.89], [-2.22, 4.4, 20.43], [1.58, 9.87, 20.48], [-4.6, 5.33, 21.15], [4.02, 8.36, 22.38], [-2.14, 3.91, 23.11], [1.62, 9.31, 23.11], [-0.6, 6.02, 23.55], [-4.55, 4.8, 23.72], [2.52, 9.55, 24.29], [-3.08, 6.94, 24.49], [0.09, 10.44, 24.93], [0.15, 6.97, 37.68], [-1.11, 5.73, 35.33], [0.15, 6.97, 32.94], [-1.12, 5.74, 30.55], [0.07, 7.02, 28.18], [-2.82, 7.59, 37.68], [-4.08, 6.35, 35.33], [-2.82, 7.59, 32.94], [-4.11, 6.32, 30.52], [-2.85, 7.67, 28.3], [-6.22, 11.29, 37.68], [-7.48, 10.05, 35.33], [-6.22, 11.29, 32.94], [-7.5, 10.07, 30.63], [-6.29, 11.3, 28.32], [0.58, 3.89, 37.68], [-0.67, 2.65, 35.33], [0.58, 3.89, 32.94], [-0.71, 2.6, 30.48], [0.58, 4.0, 28.29], [-2.38, 4.51, 37.68], [-3.64, 3.26, 35.33], [-2.38, 4.5, 32.94], [-3.59, 3.32, 30.59], [-2.4, 4.52, 28.16], [-5.35, 5.12, 37.68], [-1.98, 11.9, 35.33], [-5.35, 5.12, 32.94], [-1.94, 11.94, 30.54], [-5.37, 5.16, 28.02], [-5.79, 8.21, 37.68], [-7.04, 6.96, 35.33], [-5.79, 8.2, 32.94], [-7.06, 6.98, 30.55], [-5.83, 8.23, 28.19], [-8.75, 8.82, 37.68], [-5.39, 15.6, 35.33], [-8.75, 8.82, 32.94], [-5.4, 15.56, 30.59], [-8.77, 8.83, 28.34], [2.68, 9.44, 37.68], [1.42, 8.2, 35.33], [2.68, 9.44, 32.94], [1.44, 8.23, 30.49], [2.62, 9.43, 27.95], [-0.29, 10.06, 37.68], [-1.55, 8.81, 35.33], [-0.29, 10.05, 32.94], [-1.58, 8.8, 30.66], [-0.31, 10.07, 28.49], [-3.69, 13.76, 37.68], [-4.95, 12.52, 35.33], [-3.69, 13.75, 32.94], [-4.94, 12.5, 30.6], [-3.74, 13.71, 28.25], [3.11, 6.36, 37.68], [1.86, 5.11, 35.33], [3.12, 6.35, 32.94], [1.87, 5.15, 30.59], [3.12, 6.37, 28.22], [-3.26, 10.67, 37.68], [-4.51, 9.43, 35.33], [-3.26, 10.67, 32.94], [-4.54, 9.43, 30.55], [-3.22, 10.69, 28.28]], "relaxed_positions_A": [[-1.16, 11.92, 7.12], [-7.41, 7.41, 7.64], [-3.56, 12.83, 7.68], [-1.15, 9.55, 8.27], [-0.27, 8.33, 8.41], [-2.7, 13.05, 8.91], [-3.56, 10.45, 8.94], [-4.9, 5.98, 9.63], [-1.07, 9.03, 10.85], [-2.63, 12.51, 11.54], [-3.45, 9.95, 11.55], [-5.77, 6.65, 12.07], [-5.06, 13.44, 12.23], [-2.57, 10.15, 12.76], [-8.18, 7.58, 12.76], [-4.96, 11.07, 13.46], [-5.69, 6.15, 14.68], [-2.47, 9.64, 15.38], [-8.08, 7.08, 15.39], [-0.97, 11.79, 15.92], [-4.88, 10.57, 16.07], [-7.2, 7.28, 16.6], [-3.38, 12.73, 16.6], [-4.79, 8.2, 17.3], [-0.89, 11.3, 18.53], [-7.1, 6.77, 19.22], [-3.28, 12.22, 19.23], [-0.79, 8.92, 19.76], [-4.89, 15.73, 19.91], [-2.4, 12.42, 20.43], [-3.22, 9.86, 20.46], [-4.78, 13.35, 21.12], [-0.78, 8.36, 22.37], [-2.31, 11.93, 23.07], [-3.18, 9.3, 23.09], [-5.39, 6.02, 23.58], [-4.7, 12.85, 23.71], [-2.28, 9.55, 24.25], [-7.87, 6.96, 24.46], [-4.69, 10.46, 24.88], [-5.96, 11.92, 7.12], [2.19, 7.41, 7.64], [1.42, 4.81, 7.68], [-5.95, 9.55, 8.27], [-5.07, 8.33, 8.41], [2.27, 5.03, 8.91], [-8.36, 10.45, 8.94], [-5.08, 14.0, 9.63], [-5.87, 9.03, 10.85], [2.34, 4.49, 11.54], [-8.25, 9.95, 11.55], [3.83, 6.65, 12.07], [-0.08, 5.43, 12.23], [-7.37, 10.15, 12.76], [1.42, 7.58, 12.76], [0.01, 3.06, 13.46], [-5.86, 14.17, 14.68], [-7.27, 9.64, 15.38], [1.52, 7.08, 15.39], [-5.77, 11.79, 15.92], [0.09, 2.56, 16.07], [2.4, 7.28, 16.6], [1.6, 4.71, 16.6], [-9.59, 8.2, 17.3], [-5.69, 11.3, 18.53], [2.5, 6.77, 19.22], [1.7, 4.2, 19.23], [-5.59, 8.92, 19.76], [0.09, 7.71, 19.91], [-7.2, 12.42, 20.43], [-8.02, 9.86, 20.45], [0.19, 5.33, 21.12], [-5.58, 8.35, 22.36], [-7.1, 11.93, 23.06], [-7.98, 9.3, 23.09], [-5.57, 14.04, 23.57], [0.27, 4.82, 23.71], [-7.06, 9.56, 24.24], [1.74, 6.94, 24.44], [0.32, 2.46, 24.89], [-0.99, 3.9, 7.12], [-2.61, 7.41, 7.64], [-3.38, 4.81, 7.68], [-0.97, 1.53, 8.27], [-0.09, 0.32, 8.41], [-2.53, 5.03, 8.91], [1.24, 10.45, 8.94], [-0.1, 5.98, 9.63], [-0.89, 1.01, 10.85], [-2.46, 4.49, 11.54], [1.35, 9.95, 11.55], [-0.97, 6.65, 12.07], [-4.88, 5.43, 12.23], [-2.4, 2.13, 12.76], [-3.38, 7.58, 12.76], [-0.16, 11.07, 13.46], [-0.89, 6.15, 14.68], [2.33, 9.64, 15.38], [-3.28, 7.08, 15.39], [-0.79, 3.78, 15.92], [-0.08, 10.57, 16.07], [-2.4, 7.28, 16.6], [-3.2, 4.71, 16.6], [0.01, 8.2, 17.3], [-0.71, 3.28, 18.53], [-2.3, 6.77, 19.22], [-3.1, 4.2, 19.23], [-0.62, 0.91, 19.76], [-4.72, 7.71, 19.9], [-2.23, 4.4, 20.43], [1.58, 9.87, 20.47], [-4.6, 5.33, 21.13], [4.02, 8.36, 22.37], [-2.14, 3.91, 23.09], [1.63, 9.31, 23.14], [-0.59, 6.03, 23.56], [-4.54, 4.82, 23.73], [2.54, 9.56, 24.3], [-3.06, 6.95, 24.45], [0.09, 10.45, 24.91], [0.15, 6.97, 37.76], [-1.11, 5.73, 35.42], [0.15, 6.97, 33.03], [-1.12, 5.74, 30.56], [0.09, 7.01, 28.17], [-2.82, 7.59, 37.76], [-4.08, 6.35, 35.42], [-2.82, 7.59, 33.03], [-4.11, 6.33, 30.52], [-2.84, 7.67, 28.28], [-6.23, 11.29, 37.76], [-7.48, 10.05, 35.42], [-6.22, 11.29, 33.03], [-7.5, 10.07, 30.63], [-6.27, 11.3, 28.29], [0.58, 3.89, 37.76], [-0.67, 2.65, 35.42], [0.58, 3.89, 33.03], [-0.72, 2.59, 30.48], [0.58, 3.98, 28.29], [-2.38, 4.51, 37.76], [-3.64, 3.27, 35.42], [-2.38, 4.5, 33.03], [-3.6, 3.32, 30.61], [-2.4, 4.52, 28.17], [-5.35, 5.12, 37.76], [-1.98, 11.9, 35.42], [-5.35, 5.12, 33.03], [-1.94, 11.94, 30.56], [-5.37, 5.15, 28.04], [-5.79, 8.21, 37.76], [-7.05, 6.97, 35.42], [-5.79, 8.2, 33.03], [-7.06, 6.99, 30.55], [-5.83, 8.22, 28.16], [-8.76, 8.82, 37.76], [-5.39, 15.6, 35.42], [-8.76, 8.82, 33.03], [-5.4, 15.56, 30.6], [-8.78, 8.84, 28.32], [2.68, 9.44, 37.76], [1.42, 8.2, 35.42], [2.68, 9.44, 33.03], [1.44, 8.23, 30.49], [2.62, 9.43, 27.91], [-0.29, 10.06, 37.76], [-1.55, 8.82, 35.42], [-0.29, 10.06, 33.03], [-1.58, 8.8, 30.68], [-0.31, 10.07, 28.48], [-3.69, 13.76, 37.76], [-4.95, 12.52, 35.42], [-3.69, 13.76, 33.03], [-4.94, 12.5, 30.61], [-3.73, 13.73, 28.24], [3.11, 6.36, 37.76], [1.86, 5.12, 35.42], [3.11, 6.36, 33.03], [1.88, 5.15, 30.6], [3.11, 6.37, 28.21], [-3.26, 10.67, 37.76], [-4.51, 9.43, 35.42], [-3.26, 10.67, 33.03], [-4.55, 9.43, 30.55], [-3.23, 10.69, 28.27]], "largest_force_eV_per_A": 0.046}, "run_times": ["structure search with the learned potential PET-MAD and D3 (185 atoms): 327 s on 16 vCPUs (AMD EPYC).", "r²SCAN+rVV10 potentials and edges of a bulk crystal in our DFT code (8 atoms): 4 s on 16 vCPUs (AMD EPYC).", "HSE06 band edges of a bulk crystal in our DFT code (8 atoms): 7 s on 16 vCPUs (AMD EPYC).", "r²SCAN+rVV10 relaxation of a slab in our DFT code, 3 runs (65 to 185 atoms): 32 to 410 s each on 16 vCPUs (AMD EPYC).", "r²SCAN+rVV10 single point of a slab in our DFT code (185 atoms): 389 s on 60 vCPUs (Intel Xeon).", "r²SCAN+rVV10 single point of a slab in our DFT code, 2 runs (65 to 120 atoms): 22 to 210 s each on 16 vCPUs (AMD EPYC, Intel Xeon)."]}